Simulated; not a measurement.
{"formula": "Ba4MgIr3O12", "space_group": "R-3m", "property": "magnetocrystalline anisotropy and orbital moments", "method": {"name": "r²SCAN with spin–orbit coupling, by second variation with a local stand-in for r²SCAN's exchange–correlation kernel in the spins' response", "program": "dft", "known_error": "On 20 ferromagnetic metals in our tests, given their measured structures and orders, it had the measured easy direction for 15 and the anisotropy constant within a factor of two for 10, but another order can reverse its sign."}, "notes": ["These values belong to the calculated collinear order, which may well not be the real one, and another order would have others.", "The finest k-mesh has 1,568 points, with 155 empty bands and a smearing of 0.1 eV.", "The remaining notes are on the crystal's structure and ground state.", "Without a U, r²SCAN can turn an insulating oxide or halide with moments into a metal.", "The magnetic orders were compared without spin–orbit coupling, which is strong on Ir, and can change which is lowest.", "r²SCAN can give a metal moments that are too large, or that the real one lacks, and can choose the wrong order."], "caution": "The crystal's structure or ground state is in some doubt; see the notes after the results.", "values": {"anisotropy_constant_MJ_per_m3": null}, "structure": {"cell": {"a": 5.772, "c": 28.816}, "sites": [["Ba", "6c", 0, 0, 0.1242], ["Ba", "6c", 0, 0, 0.2905], ["Mg", "3a", 0, 0, 0], ["Ir", "3b", 0, 0, 0.5], ["Ir", "6c", 0, 0, 0.4111], ["O", "18h", 0.1569, 0.8431, 0.4559], ["O", "18h", 0.1617, 0.8383, 0.6257]], "relaxed_in": "r²SCAN", "starting_structure": "a guess, made by putting other elements into another crystal's structure, and relaxing or resizing it with learned potentials"}, "ground_state": {"method": "r²SCAN", "program": "dft", "energy_above_hull_meV_per_atom": 0, "magnetic_order": "antiferromagnetic"}, "notes_on_the_results": {"notes": ["None of the figures below is given as a value, since it is an oxide or a halide that comes out as a metal, which is often false and then spoils the anisotropy.", "Spin–orbit coupling is added to the collinear state by second variation. In r²SCAN the spin moments within atomic spheres are Ir2 ±0.65, O1 ±0.07, O2 ±0.15 μB.", "The spins come out lying in the plane at right angles to c. Along c they cost 0.21 meV per magnetic atom more, so K = −0.24 MJ/m³, to within about 3.20 from the k-points and their smearing.", "Orbital moments within atomic spheres, in second variation, with the spins along c and then along a, and positive where parallel to the atom's spin: Ir2 0.163 and 0.026; O1 0.015 and 0.006; O2 0.017 and 0.011 μB.", "In the calculated order, spins are opposed in all of the Ir2–Ir2 pairs at 5.13 Å and in all at 5.58 Å. An element's sites are numbered as they come in the structure. The real crystal's pattern can be another.", "The remaining notes are on the crystal's structure and ground state.", "The Ir ions lie on a symmetry axis and, by a rough count from the net moment, may have their d level partly filled. Uniform strains that split it led to no clearly lower state, but no run started from a Jahn–Teller distortion that alternates from ion to ion. So r²SCAN could have missed a gap that needs such a distortion, or an order of the orbitals or charges."]}, "run_times": {"this_property": ["r²SCAN single point with force-theorem magnetic anisotropy, 2 runs (20 atoms, 196 k-points, spin-polarised): 92 s and 5.3 min (1,568-point k-mesh for the non-self-consistent bands) on 16 vCPUs (AMD EPYC).", "pymatgen, Ewald sums of magnetic dipoles: 1 s on 4 vCPUs (Intel Xeon).", "Together these used 1.8 vCPU-hours."]}}